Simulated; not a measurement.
{"material": "I4₁/amd HfSiO₄(110) on C2/m Ga₂O₃(100)", "family": "junctions of semiconductors and insulators", "design": {"substrate": "Ga2O3", "film": "HfSiO4", "fit": 1}, "method": "One abrupt interface between two stoichiometric slabs in vacuum, at 0 K, with the film strained to the substrate. Indices are on the axes of each space group's standard setting. Each crystal was relaxed beforehand in r²SCAN+rVV10 in VASP. The learned potential PET-MAD ranked its faces and endings, and with D3 chose the arrangement, and but for magnetic metals and some other magnets set the film's thinning and inner displacements and each slab's far face, which DFT holds as they are. r²SCAN+rVV10 in our DFT code (PAW, 480 eV, dipole correction) relaxed up to 6 Å on each side of the interface, and the same atoms of each slab alone, for up to three pairs of endings. The values are those of the pair with the highest work of separation less the cost of its two cuts, which is the potential's less what the bare slabs gain in DFT. Band edges are those of the unstrained bulk crystals in HSE06, plus any spin–orbit shift from r²SCAN in VASP, lined up by the atoms' potentials in each slab's middle, and followed to the interface along any field there.", "check_against_measurements": {"summary": "The valence offsets were compared with published measurements on 103 pairs, whatever face was measured, and the conduction offsets on 40, many of them derived from measured gaps. They were 0.91 and 0.93 eV off (root mean square). Half of the valence offsets were within 0.38 eV, but 19 missed by over 1 eV, and the worst by 3.9 eV. Sorted afterwards, those with a face that is said to be made neutral by a partly filled plane, or with a warning of a field, did no better than predicting no change, and those with a gap of over 6 eV were about 1.2 eV off. The work and the dipole are unchecked. About a fifth of the library was added after this comparison: most of its magnets, ordered alloys and semimetals, every crystal of over 24 atoms, and those with Pr, Nd or a noble gas.", "properties": {"valence offset": {"bar": "missed, with a mean error in a change of 0.92 eV, against a bar of 0.35 and 1.76 for predicting no change", "least_change_taken_as_resolved": "0.95 eV"}, "conduction offset": {"bar": "missed, with a mean error in a change of 0.70 eV, against a bar of 0.35 and 1.42 for predicting no change", "least_change_taken_as_resolved": "0.95 eV"}}}, "known_limit": "Our DFT code often warns that a k-mesh, which is shifted off Γ, lacks the crystal's symmetry. For 107 bulk crystals with that warning, the HSE06 gaps were within 0.1 eV of VASP's. Its effect on the slabs is untested.", "warnings": ["Nothing tests how far the two crystals would react in time, or whether this interface could be grown. Other faces, endings or oxygen contents can give very different values."], "substrate": {"formula": "Ga2O3", "space_group": "C2/m", "lattice_lengths_A": [12.235, 3.04, 5.807], "face": "(100)", "cells_in_the_ending": 1, "outer_planes_before_relaxing": "GaO₂, Ga at 1.0 Å, O₂ at 2.1 Å", "on_the_relaxed_bare_face": "each element's outermost atom lies at a depth of 0.0 Å for O and 0.3 Å for Ga", "hse06_gap_eV": 4.17, "r2scan_rvv10_gap_without_spin_orbit_coupling_eV": 2.97, "spin_orbit_coupling_included": true, "bare_ionisation_energy_eV": 8.14, "bare_electron_affinity_eV": 3.97}, "film": {"formula": "HfSiO4", "space_group": "I4_1/amd", "lattice_lengths_A": [6.557, 6.557, 5.963], "face": "(110)", "cells_in_the_ending": 1, "outer_planes_before_relaxing": "O₂, HfSi at 0.9 Å, O₂ at 1.7 Å, O₂ at 2.3 Å", "on_the_relaxed_bare_face": "each element's outermost atom lies at a depth of 0.0 Å for O, 0.8 Å for Si and 1.1 Å for Hf", "note": "The lattice lengths are the unstrained crystal's, and the bare levels the strained film's.", "hse06_gap_eV": 7.29, "r2scan_rvv10_gap_without_spin_orbit_coupling_eV": 6.06, "spin_orbit_coupling_included": true, "bare_ionisation_energy_eV": 9.54, "bare_electron_affinity_eV": 2.25}, "fit": "2 cells of HfSiO₄(110) on 3 of Ga₂O₃(100), with [001] along [001], in 53.0 Å² and 216 atoms; the film is strained by −1.7% and −2.6% in the plane and +2.5% along its normal", "values": {"valence_offset_eV": -1.54, "conduction_offset_eV": 1.58, "work_of_separation_J_per_m2": 0.67, "shortest_distance_across_A": 2.01, "interface_dipole_eV": -0.14, "alignment": "straddling (type I), with the lower conduction edge in Ga₂O₃ and the higher valence edge in Ga₂O₃"}, "standard_errors": {}, "definitions": {"valence_offset_eV": "The film's valence edge less the substrate's.", "conduction_offset_eV": "The film's conduction edge less the substrate's.", "work_of_separation_J_per_m2": "The energy to part the interface into two relaxed slabs, with the film still strained.", "shortest_distance_across_A": "The shortest distance between an atom of the substrate and one of the film.", "interface_dipole_eV": "How far joining raises the film's levels against the substrate's, from where a common vacuum level puts them."}, "search": ["the learned potential PET-MAD, with D3's dispersion, relaxed 32 placings, and has a work of separation of 0.61 J/m² for this one", "Ga₂O₃ ends, before relaxing and in one cell of its face, in GaO₂, Ga at 1.0 Å, O₂ at 2.1 Å", "HfSiO₄ ends, before relaxing and in one cell of its face, in O₂, HfSi at 0.9 Å, O₂ at 1.7 Å, O₂ at 2.3 Å"], "other_endings": [], "bonding": "shortest distance across 2.01 Å (O–Ga, the film's atom first); contacts within 1.17 times their covalent radii and 0.7 Å of both atoms' shortest: O–Ga 3.8 per nm² at 2.01 Å, Hf–O 3.8 per nm² at 2.63–2.69 Å", "structure": {"cell_A": [[0.0, 5.807, 0.0], [-9.119, 0.0, 0.0], [0.0, 0.0, 56.0]], "symbols": "O O Ga Ga O O Ga Ga O O O O Ga Ga O O Ga Ga O O O O Ga Ga O O Ga Ga O O O O Ga Ga O O Ga Ga O O O O Ga Ga O O Ga Ga O O O O Ga Ga O O Ga Ga O O O O Ga Ga O O Ga Ga O O O O Ga Ga O O Ga Ga O O O O Ga Ga O O Ga Ga O O O O Ga Ga O O Ga Ga O O O O Ga Ga O O Ga Ga O O O O Ga Ga O O Ga Ga O O O O Hf Si O O O O Hf Si O O O O Hf Si O O O O Hf Si O O O O Hf Si O O O O Hf Si O O O O Hf Si O O O O Hf Si O O O O Hf Si O O O O Hf Si O O O O Hf Si O O O O Hf Si O O O O Hf Si O O O O Hf Si O O O O Hf Si O O O O Hf Si O O", "substrate_atoms": 120, "positions_from_the_learned_potential_A": [[-4.56, 1.22, 6.91], [-4.56, 4.52, 6.93], [-6.08, 5.78, 7.19], [-4.56, 2.87, 7.79], [-6.08, 2.85, 8.85], [-6.08, 5.8, 9.08], [-4.56, 5.77, 10.09], [-3.04, 2.96, 10.8], [-4.56, 4.15, 10.93], [-4.56, 1.57, 11.0], [-6.08, 2.75, 12.82], [-3.04, 0.14, 12.91], [-4.56, 1.35, 12.99], [-6.08, 4.34, 13.8], [-4.56, 4.3, 14.84], [-4.56, 1.48, 14.92], [-6.08, 1.44, 15.96], [-4.56, 4.43, 16.77], [-6.08, 5.64, 16.85], [-6.08, 3.03, 16.93], [-4.56, 4.21, 18.76], [-4.56, 1.6, 18.85], [-6.08, 2.81, 18.93], [-4.56, 5.8, 19.74], [-6.08, 5.76, 20.78], [-6.08, 2.94, 20.86], [-4.56, 2.9, 21.9], [-3.04, 0.08, 22.71], [-4.56, 1.29, 22.79], [-4.56, 4.49, 22.88], [-6.08, 5.67, 24.7], [-3.04, 3.09, 24.75], [-4.55, 4.29, 24.89], [-6.08, 1.47, 25.64], [-4.56, 1.41, 26.66], [-4.52, 4.4, 26.83], [-6.08, 4.37, 27.8], [-4.6, 1.51, 28.59], [-6.13, 2.78, 28.72], [-6.03, 0.15, 28.75], [-1.52, 1.22, 6.91], [-1.52, 4.52, 6.93], [-3.04, 5.78, 7.19], [-1.52, 2.87, 7.79], [-3.04, 2.85, 8.85], [-3.04, 5.8, 9.08], [-1.52, 5.77, 10.09], [-0.0, 2.96, 10.8], [-1.52, 4.15, 10.93], [-1.52, 1.57, 11.0], [-3.04, 2.75, 12.82], [-0.0, 0.14, 12.91], [-1.52, 1.35, 12.99], [-3.04, 4.34, 13.8], [-1.52, 4.3, 14.84], [-1.52, 1.48, 14.92], [-3.04, 1.44, 15.96], [-1.52, 4.43, 16.77], [-3.04, 5.64, 16.85], [-3.04, 3.03, 16.93], [-1.52, 4.21, 18.76], [-1.52, 1.6, 18.85], [-3.04, 2.81, 18.93], [-1.52, 5.8, 19.74], [-3.04, 5.76, 20.78], [-3.04, 2.94, 20.86], [-1.52, 2.9, 21.9], [-0.0, 0.08, 22.71], [-1.52, 1.29, 22.79], [-1.52, 4.49, 22.88], [-3.04, 5.67, 24.69], [-0.0, 3.07, 24.76], [-1.52, 4.27, 24.9], [-3.07, 1.48, 25.61], [-1.52, 1.43, 26.58], [-1.52, 4.38, 26.85], [-3.02, 4.4, 27.93], [-1.52, 1.47, 28.45], [-3.01, 2.66, 28.56], [-3.03, 0.18, 28.96], [-7.6, 1.22, 6.91], [-7.6, 4.52, 6.93], [-0.0, 5.78, 7.19], [-7.6, 2.87, 7.79], [-0.0, 2.85, 8.85], [-0.0, 5.8, 9.08], [-7.6, 5.77, 10.09], [-6.08, 2.96, 10.8], [-7.6, 4.15, 10.93], [-7.6, 1.57, 11.0], [-9.12, 2.75, 12.82], [-6.08, 0.14, 12.91], [-7.6, 1.35, 12.99], [-9.12, 4.34, 13.8], [-7.6, 4.3, 14.84], [-7.6, 1.48, 14.92], [0.0, 1.44, 15.96], [-7.6, 4.43, 16.77], [-9.12, 5.64, 16.85], [0.0, 3.03, 16.93], [-7.6, 4.21, 18.76], [-7.6, 1.6, 18.85], [-9.12, 2.81, 18.93], [-7.6, 5.8, 19.74], [0.0, 5.76, 20.78], [0.0, 2.94, 20.86], [-7.6, 2.9, 21.9], [-6.08, 0.08, 22.71], [-7.6, 1.29, 22.79], [-7.6, 4.49, 22.88], [-9.11, 5.66, 24.69], [-6.07, 3.09, 24.79], [-7.61, 4.27, 24.89], [-9.09, 1.45, 25.61], [-7.59, 1.47, 26.66], [-7.64, 4.38, 26.83], [-0.02, 4.36, 27.93], [-7.56, 1.41, 28.59], [-0.01, 2.76, 28.93], [-0.04, 0.27, 28.59], [-2.12, 0.18, 49.09], [-5.45, 5.66, 49.09], [-1.51, 4.37, 48.01], [-1.51, 1.47, 48.29], [-0.56, 0.51, 47.32], [-7.02, 5.33, 47.32], [-0.11, 3.97, 46.57], [-7.47, 1.87, 46.58], [-8.35, 0.02, 45.76], [-3.79, 0.02, 45.72], [-7.49, 3.97, 44.86], [-0.08, 1.87, 44.85], [-6.92, 0.43, 44.24], [-0.66, 5.41, 44.24], [-1.51, 1.47, 43.35], [-1.51, 4.37, 43.36], [-5.25, 0.41, 42.46], [-2.33, 5.43, 42.47], [-0.05, 1.07, 41.87], [-7.53, 4.77, 41.87], [-3.79, 0.02, 40.98], [-8.35, 0.02, 40.98], [-7.5, 1.07, 40.1], [-0.07, 4.77, 40.09], [-2.35, 0.42, 39.49], [-5.22, 5.42, 39.49], [-1.51, 4.37, 38.6], [-1.51, 1.47, 38.61], [-0.69, 0.41, 37.71], [-6.89, 5.43, 37.72], [-0.05, 3.97, 37.12], [-7.53, 1.87, 37.12], [-8.35, 0.02, 36.23], [-3.79, 0.02, 36.23], [-7.5, 3.96, 35.35], [-0.09, 1.88, 35.36], [-6.92, 0.43, 34.7], [-0.65, 5.42, 34.73], [-1.51, 1.47, 33.86], [-1.51, 4.37, 33.87], [-5.18, 0.41, 32.96], [-2.38, 5.42, 33.02], [-0.16, 1.06, 32.29], [-7.41, 4.84, 32.27], [-8.41, 2.98, 31.52], [-8.37, 0.04, 31.39], [-7.62, 1.25, 30.59], [-0.05, 4.65, 30.69], [-6.68, 3.09, 49.09], [-0.89, 2.75, 49.09], [-6.07, 1.47, 48.01], [-6.07, 4.37, 48.29], [-5.12, 3.41, 47.32], [-2.46, 2.43, 47.32], [-4.67, 1.06, 46.57], [-2.91, 4.78, 46.58], [-3.79, 2.92, 45.76], [-8.35, 2.92, 45.72], [-2.93, 1.07, 44.86], [-4.64, 4.77, 44.85], [-2.36, 3.33, 44.24], [-5.22, 2.51, 44.24], [-6.07, 4.37, 43.35], [-6.07, 1.47, 43.36], [-0.69, 3.32, 42.46], [-6.89, 2.52, 42.47], [-4.61, 3.97, 41.87], [-2.97, 1.87, 41.87], [-8.35, 2.92, 40.98], [-3.79, 2.92, 40.98], [-2.94, 3.97, 40.1], [-4.63, 1.87, 40.09], [-6.91, 3.32, 39.49], [-0.66, 2.52, 39.49], [-6.07, 1.47, 38.6], [-6.07, 4.37, 38.61], [-5.25, 3.32, 37.71], [-2.33, 2.52, 37.72], [-4.61, 1.07, 37.12], [-2.97, 4.77, 37.12], [-3.79, 2.92, 36.23], [-8.35, 2.92, 36.23], [-2.93, 1.06, 35.36], [-4.64, 4.78, 35.34], [-2.37, 3.32, 34.73], [-5.21, 2.51, 34.69], [-6.07, 4.37, 33.83], [-6.06, 1.47, 33.81], [-0.64, 3.32, 33.02], [-6.95, 2.53, 32.97], [-4.73, 3.91, 32.26], [-2.87, 1.87, 32.3], [-3.72, 5.76, 31.5], [-3.77, 2.89, 31.4], [-2.95, 4.08, 30.7], [-4.52, 1.69, 30.59]], "relaxed_positions_A": [[-4.56, 1.22, 6.91], [-4.56, 4.52, 6.93], [-6.08, 5.78, 7.19], [-4.56, 2.87, 7.79], [-6.08, 2.85, 8.85], [-6.08, 5.8, 9.08], [-4.56, 5.77, 10.09], [-3.04, 2.96, 10.8], [-4.56, 4.15, 10.93], [-4.56, 1.57, 11.0], [-6.08, 2.75, 12.82], [-3.04, 0.14, 12.91], [-4.56, 1.35, 12.99], [-6.08, 4.34, 13.8], [-4.56, 4.3, 14.84], [-4.56, 1.48, 14.92], [-6.08, 1.44, 15.96], [-4.56, 4.43, 16.77], [-6.08, 5.64, 16.85], [-6.08, 3.03, 16.93], [-4.56, 4.21, 18.76], [-4.56, 1.6, 18.85], [-6.08, 2.81, 18.93], [-4.56, 5.8, 19.74], [-6.08, 5.76, 20.78], [-6.08, 2.94, 20.86], [-4.56, 2.9, 21.9], [-3.04, 0.08, 22.71], [-4.56, 1.29, 22.79], [-4.56, 4.49, 22.88], [-6.08, 5.67, 24.71], [-3.04, 3.09, 24.75], [-4.55, 4.29, 24.88], [-6.08, 1.47, 25.64], [-4.56, 1.41, 26.66], [-4.51, 4.4, 26.82], [-6.08, 4.37, 27.79], [-4.6, 1.51, 28.59], [-6.13, 2.78, 28.71], [-6.03, 0.15, 28.73], [-1.52, 1.22, 6.91], [-1.52, 4.52, 6.93], [-3.04, 5.78, 7.19], [-1.52, 2.87, 7.79], [-3.04, 2.85, 8.85], [-3.04, 5.8, 9.08], [-1.52, 5.77, 10.09], [-0.0, 2.96, 10.8], [-1.52, 4.15, 10.93], [-1.52, 1.57, 11.0], [-3.04, 2.75, 12.82], [0.0, 0.14, 12.91], [-1.52, 1.35, 12.99], [-3.04, 4.34, 13.8], [-1.52, 4.3, 14.84], [-1.52, 1.48, 14.92], [-3.04, 1.44, 15.96], [-1.52, 4.43, 16.77], [-3.04, 5.64, 16.85], [-3.04, 3.03, 16.93], [-1.52, 4.21, 18.76], [-1.52, 1.6, 18.85], [-3.04, 2.81, 18.93], [-1.52, 5.8, 19.74], [-3.04, 5.76, 20.78], [-3.04, 2.94, 20.86], [-1.52, 2.9, 21.9], [0.0, 0.08, 22.71], [-1.52, 1.29, 22.79], [-1.52, 4.49, 22.88], [-3.04, 5.67, 24.69], [-0.0, 3.07, 24.76], [-1.52, 4.28, 24.89], [-3.07, 1.48, 25.61], [-1.52, 1.43, 26.58], [-1.52, 4.38, 26.85], [-3.02, 4.39, 27.93], [-1.52, 1.47, 28.44], [-3.01, 2.66, 28.55], [-3.03, 0.18, 28.96], [-7.6, 1.22, 6.91], [-7.6, 4.52, 6.93], [-0.0, 5.78, 7.19], [-7.6, 2.87, 7.79], [-0.0, 2.85, 8.85], [-0.0, 5.8, 9.08], [-7.6, 5.77, 10.09], [-6.08, 2.96, 10.8], [-7.6, 4.15, 10.93], [-7.6, 1.57, 11.0], [-9.12, 2.75, 12.82], [-6.08, 0.14, 12.91], [-7.6, 1.35, 12.99], [-9.12, 4.34, 13.8], [-7.6, 4.3, 14.84], [-7.6, 1.48, 14.92], [0.0, 1.44, 15.96], [-7.6, 4.43, 16.77], [-9.12, 5.64, 16.85], [0.0, 3.03, 16.93], [-7.6, 4.21, 18.76], [-7.6, 1.6, 18.85], [-9.12, 2.81, 18.93], [-7.6, 5.8, 19.74], [0.0, 5.76, 20.78], [0.0, 2.94, 20.86], [-7.6, 2.9, 21.9], [-6.08, 0.08, 22.71], [-7.6, 1.29, 22.79], [-7.6, 4.49, 22.88], [-9.11, 5.66, 24.69], [-6.07, 3.09, 24.8], [-7.61, 4.27, 24.88], [-9.1, 1.45, 25.61], [-7.6, 1.46, 26.66], [-7.64, 4.37, 26.82], [-0.02, 4.35, 27.93], [-7.56, 1.41, 28.59], [-0.01, 2.75, 28.93], [-0.04, 0.27, 28.58], [-2.12, 0.18, 49.08], [-5.45, 5.65, 49.08], [-1.51, 4.37, 48.0], [-1.51, 1.47, 48.28], [-0.56, 0.51, 47.31], [-7.02, 5.33, 47.31], [-0.11, 3.96, 46.56], [-7.47, 1.87, 46.57], [-8.35, 0.01, 45.75], [-3.79, 0.01, 45.71], [-7.49, 3.97, 44.85], [-0.08, 1.87, 44.85], [-6.92, 0.42, 44.23], [-0.65, 5.41, 44.23], [-1.51, 1.47, 43.34], [-1.51, 4.37, 43.35], [-5.25, 0.41, 42.45], [-2.33, 5.42, 42.46], [-0.05, 1.07, 41.86], [-7.53, 4.77, 41.87], [-3.79, 0.01, 40.97], [-8.35, 0.01, 40.97], [-7.5, 1.06, 40.09], [-0.07, 4.77, 40.09], [-2.35, 0.42, 39.48], [-5.22, 5.42, 39.48], [-1.51, 4.37, 38.59], [-1.51, 1.47, 38.6], [-0.69, 0.41, 37.7], [-6.89, 5.42, 37.71], [-0.05, 3.97, 37.11], [-7.53, 1.86, 37.11], [-8.35, 0.01, 36.22], [-3.79, 0.01, 36.22], [-7.49, 3.96, 35.34], [-0.08, 1.87, 35.35], [-6.92, 0.42, 34.69], [-0.65, 5.42, 34.72], [-1.51, 1.46, 33.85], [-1.51, 4.37, 33.86], [-5.18, 0.4, 32.97], [-2.38, 5.42, 33.01], [-0.16, 1.06, 32.29], [-7.4, 4.83, 32.27], [-8.4, 2.97, 31.51], [-8.36, 0.04, 31.39], [-7.61, 1.25, 30.59], [-0.04, 4.65, 30.69], [-6.68, 3.08, 49.08], [-0.89, 2.75, 49.08], [-6.07, 1.47, 48.0], [-6.07, 4.37, 48.28], [-5.12, 3.41, 47.31], [-2.46, 2.43, 47.31], [-4.67, 1.06, 46.56], [-2.91, 4.77, 46.57], [-3.79, 2.92, 45.75], [-8.35, 2.92, 45.71], [-2.93, 1.06, 44.85], [-4.64, 4.77, 44.85], [-2.36, 3.33, 44.23], [-5.21, 2.51, 44.23], [-6.07, 4.37, 43.34], [-6.07, 1.47, 43.35], [-0.69, 3.32, 42.45], [-6.89, 2.52, 42.46], [-4.61, 3.97, 41.86], [-2.97, 1.86, 41.87], [-8.35, 2.92, 40.97], [-3.79, 2.92, 40.97], [-2.94, 3.97, 40.09], [-4.63, 1.87, 40.09], [-6.91, 3.32, 39.48], [-0.66, 2.52, 39.48], [-6.07, 1.47, 38.59], [-6.07, 4.37, 38.6], [-5.25, 3.32, 37.7], [-2.33, 2.52, 37.71], [-4.61, 1.07, 37.11], [-2.97, 4.77, 37.11], [-3.79, 2.92, 36.22], [-8.35, 2.92, 36.22], [-2.93, 1.06, 35.35], [-4.64, 4.77, 35.34], [-2.37, 3.32, 34.72], [-5.2, 2.51, 34.69], [-6.06, 4.37, 33.83], [-6.06, 1.46, 33.81], [-0.64, 3.31, 33.02], [-6.95, 2.53, 32.97], [-4.73, 3.91, 32.26], [-2.86, 1.87, 32.28], [-3.73, 5.76, 31.49], [-3.77, 2.89, 31.39], [-2.96, 4.08, 30.68], [-4.54, 1.69, 30.59]], "largest_force_eV_per_A": 0.073}, "run_times": ["structure search with the learned potential PET-MAD and D3 (216 atoms): 606 s on 16 vCPUs (AMD EPYC).", "r²SCAN+rVV10 potentials and edges of a bulk crystal in our DFT code, 2 runs (10 to 12 atoms): 6 to 7 s each on 16 vCPUs (AMD EPYC).", "HSE06 band edges of a bulk crystal in our DFT code, 2 runs (10 to 12 atoms): 10 to 29 s each on 16 vCPUs (AMD EPYC, Intel Xeon).", "r²SCAN+rVV10 relaxation of a slab in our DFT code, 3 runs (96 to 216 atoms): 91 to 778 s each on 16 vCPUs (AMD EPYC).", "r²SCAN+rVV10 single point of a slab in our DFT code, 3 runs (96 to 216 atoms): 32 to 163 s each on 16 vCPUs (AMD EPYC)."]}